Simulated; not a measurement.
{"formula": "Cs2LiInBr6", "space_group": "R-3m", "property": "effective masses", "method": {"name": "r²SCAN+rVV10 without spin–orbit coupling or phonons, as the bare bands' conductivity masses, averaged over each edge's carriers at 300 K", "program": "The DFT code and BoltzTraP2 26.3.1", "known_error": "In our tests against HSE06 with spin–orbit coupling, r²SCAN's mean masses were 8% off for the electrons of 12 semiconductors and 13% off for the holes of nine, which were mostly too light."}, "notes": ["A carrier's mass is the harmonic mean over directions.", "The distance to the next band is the least at one k-point, among the states within 0.1 eV of the edge.", "A density-of-states mass gives the effective density of states at 300 K, and can lie under the conductivity mass where a band isn't parabolic.", "Spin–orbit coupling on its heavy atoms can change the masses markedly.", "The remaining notes are on the crystal's structure and ground state.", "The gap of a halide in r²SCAN+rVV10 is typically 25 to 35% too narrow, by our tests."], "values": {"electron_mass_mₑ": 0.68, "electron_masses_by_direction_mₑ": {"in the ab plane": 0.47, "along c": 6.8}, "electron_density_of_states_mass_mₑ": 0.85, "effective_density_of_conduction_states_at_300_K_per_cm3": 2e+19, "conduction_bottom_at": "Γ", "distance_to_the_next_conduction_band_eV": 0.25, "hole_mass_mₑ": 2.6, "hole_masses_by_direction_mₑ": {"in the ab plane": 2.1, "along c": 6.1}, "hole_density_of_states_mass_mₑ": 2.3, "effective_density_of_valence_states_at_300_K_per_cm3": 9e+19, "valence_top_at": "Γ", "distance_to_the_next_valence_band_eV": 0.0}, "structure": {"cell": {"a": 7.628, "c": 38.1}, "sites": [["Cs", "6c", 0, 0, 0.1249], ["Cs", "6c", 0, 0, 0.2921], ["Li", "6c", 0, 0, 0.4149], ["In", "3a", 0, 0, 0], ["In", "3b", 0, 0, 0.5], ["Br", "18h", 0.1637, 0.8363, 0.4584], ["Br", "18h", 0.1649, 0.8351, 0.0407]], "relaxed_in": "r²SCAN+rVV10", "starting_structure": "a guess, made by putting other elements into another crystal's structure, and relaxing or resizing it with learned potentials"}, "ground_state": {"method": "r²SCAN+rVV10", "program": "dft", "energy_above_hull_meV_per_atom": 6, "magnetic_order": "none"}, "notes_on_the_results": {"notes": ["The remaining notes are on the crystal's structure and ground state.", "The crystal lies 6 meV per atom above another structure of this formula, one from our own calculations in space group P-3m1."]}, "run_times": {"this_property": ["r²SCAN+rVV10 single point with band energies, 5 runs (20 atoms, 25 k-points): from 11 s (bands at 16 k-points) to 71 s (bands at 320 k-points) on 16 vCPUs (Intel Xeon), summing to 3.3 min.", "BoltzTraP2, band interpolation and Boltzmann transport (20 atoms, 14 bands, 246 irreducible k-points): 5 s on 4 vCPUs (Intel Xeon).", "Together these used 53 vCPU-minutes."]}}